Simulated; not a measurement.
{"formula": "Tl2Ba3UO9", "space_group": "P-3m1", "property": "effective masses", "method": {"name": "r²SCAN without spin–orbit coupling or phonons, as the bare bands' conductivity masses, averaged over each edge's carriers at 300 K", "program": "The DFT code and BoltzTraP2 26.3.1"}, "notes": ["A carrier's mass is the harmonic mean over directions.", "The distance to the next band is the least at one k-point, among the states within 0.1 eV of the edge.", "A density-of-states mass gives the effective density of states at 300 K, and can lie under the conductivity mass where a band isn't parabolic.", "Values are capped at 50 mₑ. A heavier mass is only rough, and the interpolation's noise can make it far too light.", "In reality an actinide's 5f bands are much changed by spin–orbit coupling and by correlation, which are left out, so the figures for any edge that is made of them are only a rough guide.", "The remaining notes are on the crystal's structure and ground state.", "Where empty 5f levels set the gap, that in r²SCAN can be far narrower than a hybrid functional's, and we haven't tested it against measurement.", "With spin–orbit coupling a gap in r²SCAN is usually too narrow, so it needn't be nearer the real one than the gap without."], "caution": "Some of these results are doubtful; see the notes after them.", "structure": {"cell": {"a": 6.141, "c": 7.57}, "sites": [["Ba", "1a", 0, 0, 0], ["Ba", "2d", "1/3", "2/3", 0.292], ["Tl", "2d", "1/3", "2/3", 0.8305], ["U", "1b", 0, 0, 0.5], ["O", "3e", 0.5, 0, 0], ["O", "6i", 0.1576, 0.8424, 0.6604]], "relaxed_in": "r²SCAN", "starting_structure": "a guess, made by putting other elements into a known structure and scaling its cell"}, "values": {"electron_mass_mₑ": "over 50", "electron_masses_by_direction_mₑ": {"in the ab plane": "over 50", "along c": 40}, "electron_density_of_states_mass_mₑ": 14, "effective_density_of_conduction_states_at_300_K_per_cm3": 1.3e+21, "conduction_bottom_at": "A", "distance_to_the_next_conduction_band_eV": 0.02, "hole_mass_mₑ": 1.1, "hole_masses_by_direction_mₑ": {"in the ab plane": 0.98, "along c": 1.3}, "hole_density_of_states_mass_mₑ": 2.6, "effective_density_of_valence_states_at_300_K_per_cm3": 1e+20, "valence_top_at": "Γ", "distance_to_the_next_valence_band_eV": 0.0}, "ground_state": {"method": "r²SCAN", "program": "dft", "energy_above_hull_meV_per_atom": 26, "magnetic_order": "none"}, "notes_on_the_results": {"notes": ["Electrons, whose edge lies at A: 79 mₑ in the ab plane and 40.3 along c, with a harmonic mean of 60. Their density-of-states mass, with all bands and valleys, is 13.6 mₑ. At the edge's own wavevector, the next band lies 0.05 eV higher. Among the states within 0.1 eV of the edge, that vertical distance falls to about 0.02 eV.", "Two bands meet at the valence top, to within 5 meV.", "With spin–orbit coupling the conduction bottom is at H, so the electrons' masses may differ from these."], "on_the_method": {"known_error": "We have no test on bands as narrow as its electrons', whose masses depend strongly on the functional, and whose real carriers often hop as small polarons."}}, "run_times": {"this_property": ["r²SCAN single point with band energies (15 atoms, 36 k-points, bands at 38 k-points): 16 s on 4 vCPUs (Intel Xeon).", "r²SCAN single point with band energies, 5 runs (15 atoms, 36 k-points): from 8 s (bands at 230 k-points) to 33 s (bands at 320 k-points) on 16 vCPUs, summing to 92 s.", "BoltzTraP2, band interpolation and Boltzmann transport (15 atoms, 4 bands, 730 irreducible k-points): 28 s on 4 vCPUs (Intel Xeon).", "Together these used 27 vCPU-minutes."]}}